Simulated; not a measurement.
{"kind": "a ferroelectric domain wall", "material": "ZrO₂", "phase": "the polar orthorhombic phase (Pca2₁), with its long axis a, its polar and spacer layers of oxygen stacked along b, and its polar axis c. Its non-polar parent is taken as the cubic fluorite", "condition": "a bulk crystal strained across its polar axis, by −3% along a and 0% along b, with c relaxed, as in a film", "wall": "180° wall on (100), with the tetragonal pattern kept and the polar layers shifted by half a cell", "domains": "B is A under the operation (a,−b,−c) about a cation's site of the cubic fluorite. The tetragonal pattern is the oxygen columns' alternating shift along a.", "route": "As the wall moves, each oxygen stays within its own tetrahedron of cations.", "method": "Plane-wave PAW DFT at 0 K, with no applied field and no zero-point energy, in the DFT code, whose builds are named with the runs below. The main method is r²SCAN+rVV10, on whose forces the structures were relaxed. The periodic cell has 120 sites and two walls, and is 51 Å long. The learned potential PET-MAD proposed some starts and steps.", "no_result": "On relaxing in r²SCAN+rVV10, the domains didn't keep their structure. The wall or the domains' own phase may be unstable, or the wall too thick for this cell.", "run_times": ["r²SCAN+rVV10 relaxation of the unit cell, with starts or steps proposed by the learned potential PET-MAD, and its Berry phases, 2 runs (12 atoms): 42 to 50 s each on 8 vCPUs (AMD EPYC).", "r²SCAN+rVV10 relaxations and elastic bands of a clean wall in the DFT code, with starts or steps proposed by the learned potential PET-MAD and a rough term for long-range fields (120 atoms): 447 s on 16 vCPUs (AMD EPYC).", "r²SCAN relaxation of the unit cell, with starts or steps proposed by the learned potential PET-MAD, and its Berry phases, 2 runs (12 atoms): 49 s each on 8 vCPUs (AMD EPYC).", "r²SCAN relaxations and elastic bands of a clean wall in the DFT code, with starts or steps proposed by the learned potential PET-MAD and a rough term for long-range fields (120 atoms): 748 s on 16 vCPUs (Intel Xeon 6975P-C).", "PBEsol relaxation of the unit cell, with starts or steps proposed by the learned potential PET-MAD, and its Berry phases, 2 runs (12 atoms): 49 to 51 s each on 8 vCPUs (AMD EPYC).", "PBEsol relaxations and elastic bands of a clean wall in the DFT code, with starts or steps proposed by the learned potential PET-MAD and a rough term for long-range fields (120 atoms): 400 s on 16 vCPUs (AMD EPYC)."]}